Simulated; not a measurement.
{"reaction": "SiHCl3 + GeH2 → GeH2ClSiHCl2", "what": "Insertion in the gas: GeH2 inserts into the Si–Cl bond.", "about": "One reaction of two uncharged molecules in the gas. The first is a precursor for atomic layer or chemical vapour deposition, a fragment of one or the product of its earlier exchanges, and the other a co-reactant, etchant, by-product or radical that it may meet. Such reactions run where doses overlap, and are only analogues of those on a surface. The reaction was listed by rule, so the same pair may react faster in another way, and its molecules may never have been made. Each is taken as a monomer, though some, such as BH3 and many of Al's, dimerise. Formulas show which atoms are joined, and no multiple bonds.", "method": {"program": "PySCF 2.15.1, in Gaussian basis sets with density fitting. Elements beyond Kr have scalar-relativistic core potentials, and lighter ones no relativity.", "search": "The learned potential OrbMol-v2 searched each molecule's shapes, conformers and spins. It sought the path from random guesses with the bonds half made, and by drawing the free molecules together, and followed each saddle down on both sides. Isomers of one complex are taken to interconvert freely.", "structures": "The lowest few forms of each molecule and the lowest path's saddles were relaxed in ωB97X-D3(BJ), in def2-TZVP with def2-SVP on C and H. So were that path's intermediates, and the reactants' complex and the deepest one where the potential binds them by over 34 kJ/mol, in one whole spin. That functional also gave the harmonic vibrations (by finite differences), the dipoles, the Mayer bond orders and the Hirshfeld charges, whose free atoms are spherical, spin-restricted Hartree–Fock ones.", "energies": "Single points on those structures in def2-TZVPD, with no counterpoise correction. ωB97M-V is the main method, and each molecule has the spin that is lowest in it. Open shells are unrestricted, and so is a singlet saddle, pair's complex or molecule with a partly filled d shell, where ωB97X-D3(BJ) finds that lower. Those states were tested for stability only in that functional, from which the others start. The d⁰ molecules of Cr, Ru and Os were tested too, unless a doubt says otherwise, but are taken as open shells only where all four functionals prefer that by 8 kJ/mol or more, since exact exchange favours it. Other singlet molecules are restricted and untested. r²SCAN has no exact exchange, and usually puts barriers too low. Spin–orbit coupling is left out, but for the levels of free O, OH and halogen atoms, which are from separate first-order PBE0 runs in our DFT code.", "CCSD(T)": "On restricted Hartree–Fock orbitals with a frozen core, in def2-TZVPP, plus MP2's change on going to def2-QZVPP. It isn't extrapolated to a complete basis. Transition metals' outer s and p shells, and the d shells of Ga to Br and In to I, are correlated in these valence bases with no counterpoise correction, which overbinds their saddles and complexes (by up to 26 kJ/mol, or 39%, in a few tests in MP2).", "thermal_terms": "Ideal gases at 1 bar, of rigid rotors with unscaled harmonic vibrations, each in one conformer. The entropy of modes under about 100 cm⁻¹ is damped by Grimme's formula. All the methods share these terms.", "rates": "Transition-state theory from the free reactants over each saddle, with Eckart's tunnelling. That is in series with their meeting, as hard spheres 5 Å across, and with the products' parting, by detailed balance with such a meeting (or for a single product, with its falling apart at kT/h). They're forward rates, in the limit of high pressure, with any complex in a steady state. An error of 10 kJ/mol changes one eightfold at 300 °C. The shared entropies' error can be tenfold too, and isn't in the spread."}, "known_errors": ["Against measurements on small molecules, ωB97M-V missed three of our five marks. Its reaction enthalpies are off by 7 kJ/mol on average (8%) in 27 cases with no transition metal, which passed, and by 20 (24%) in 14 with one, which missed. Its 16 rates of abstraction are off threefold on average, which passed. Its 12 other rates are off twentyfold, and their changes between like cases by 106%, which missed. The worst are its only two of transition metals: Ti(NMe2)4 with NH3 is ten million times too slow, for no known reason, and Fe(CO)4 with H2, which changes spin, 20,000 times too fast. Its 20 activation energies are off by 7 kJ/mol (42%), which missed. In that order CCSD(T), which lacks that Ti case, is off by 6%, 16%, elevenfold, eightfold and 21%. Four more cases have no calculated rate. Nearly all the rates are of silanes and germanes, and none is of Mo, W, Ru, Rh or Ir, nor of an exchange between centres, a silylation, an addition to an oxo or a transfer of O.", "In 47 random cases with a rate, most of them small, a separate search from other random starts gave one over ten times higher in 1 (2%), by 300,000 times, and over ten times lower in 2.", "DFT refines only the potential's lowest saddle for a stage, unless that fails. "], "molecules": {"SiHCl3": {"spin": "singlet", "reacting_bonds": ["Si–Cl 2.03 Å, order 1.22"], "charges_e": ["Si +0.35"], "dipole_D": 0.83, "symmetry_number": 3}, "GeH2": {"spin": "singlet", "dipole_D": 0.05, "symmetry_number": 2}, "GeH2ClSiHCl2": {"spin": "singlet", "reacting_bonds": ["Si–Ge 2.36 Å, order 0.92", "Ge–Cl 2.16 Å, order 1.00"], "charges_e": ["Si +0.27", "Ge +0.25"], "dipole_D": 1.46, "symmetry_number": 1}}, "the_parted_bond_in_the_product": "Si–Cl 3.59 Å, order 0.04", "reaction_enthalpy_at_298_K_kJ_mol": {"ωB97M-V": -134.3, "PW6B95-D3(BJ)": -142.4, "PBE0-D3(BJ)": -159.4, "r²SCAN-D4": -159.1, "CCSD(T)": -144.5, "range": "25.1 kJ/mol, 17% of their mean size", "signs": "agree"}, "of_which_zero_point_kJ_mol": 13.3, "reaction_entropy_at_298_K_J_mol_K": -139.5, "ωB97M-V_reaction_free_energy_at_1_bar_kJ_mol": {"100 °C": -81.5, "200 °C": -66.6, "300 °C": -51.7, "400 °C": -36.8}, "paths": [{"whole_spin": "singlet", "tries": 192, "path": "The lowest found. A lower one may exist.", "stages": [{"saddle_between": "the reactants' complex and the product, by descents in DFT", "imaginary_mode_cm-1": "183i", "enthalpy_over_the_free_reactants_at_298_K_kJ_mol": {"ωB97M-V": 10.2, "PW6B95-D3(BJ)": -1.8, "PBE0-D3(BJ)": -9.3, "r²SCAN-D4": -10.8, "CCSD(T)": 11.5, "range": "22.3 kJ/mol, 256% of their mean size", "signs": "differ"}, "of_which_zero_point_kJ_mol": 8.6, "entropy_at_298_K_J_mol_K": -154.0, "parting": ["Si–Cl 2.14 Å, order 0.92"], "forming": ["Si–Ge 2.73 Å, order 0.44", "Ge–Cl 2.53 Å, order 0.39"], "charge_on_the_first_reactants_atoms_e": 0.0, "structure_Å": "Cl 0.00 0.00 0.00; Si 1.53 1.29 0.37; H 0.81 2.56 0.56; Cl 2.54 1.13 2.14; Cl 2.68 1.94 -1.33; Ge 3.28 -0.46 -0.78; H 4.82 -0.20 -0.79; H 3.08 -0.97 -2.25"}], "lowest_complexes_found": [{"what": "the reactants' complex", "enthalpy_over_the_free_reactants_at_298_K_kJ_mol": {"ωB97M-V": -27.3, "PW6B95-D3(BJ)": -31.4, "PBE0-D3(BJ)": -33.4, "r²SCAN-D4": -33.9, "range": "6.6 kJ/mol, 21% of their mean size", "signs": "agree"}, "entropy_at_298_K_J_mol_K": -130.5, "parting": ["Si–Cl 2.06 Å, order 1.05"], "forming": ["Si–Ge 3.58 Å, order 0.06", "Ge–Cl 2.69 Å, order 0.26"], "charge_on_the_first_reactants_atoms_e": 0.13}]}], "rates": {"°C": [100, 200, 300, 400], "log10_rate_constant_cm3_per_molecule_and_s": {"ωB97M-V": [-15.9, -15.5, -15.2, -14.9], "PW6B95-D3(BJ)": [-14.2, -14.2, -14.1, -14.0], "PBE0-D3(BJ)": [-13.2, -13.3, -13.4, -13.4], "r²SCAN-D4": [-13.0, -13.2, -13.2, -13.3], "CCSD(T)": [-16.1, -15.6, -15.3, -15.0], "range": [3.1, 2.4, 2.1, 1.7]}, "ωB97M-V_log10_chance_per_collision": [-6.4, -6.0, -5.8, -5.5], "ωB97M-V_limited_at_300_°C_by": "a saddle", "ωB97M-V_tunnelling_factor_at_the_highest_saddle": [1.0, 1.0, 1.0, 1.0]}, "doubts": ["A single product has to lose its energy in collisions, so at a reactor's low pressure the rate can be far lower, or the product may fall apart in another way."], "run_times": ["search over shapes, conformers and spins, with the learned potential OrbMol-v2, 3 runs (3 to 8 atoms): 9 to 20 s each on 4 vCPUs (AMD EPYC, Intel Xeon).", "ωB97X-D3(BJ) relaxations and vibrations, and single points in four functionals, in PySCF, 2 runs (5 to 8 atoms): 83 to 261 s each on 8 vCPUs (AMD EPYC, Intel Xeon).", "ωB97X-D3(BJ) relaxations and vibrations, and single points in four functionals, in PySCF (3 atoms): 19 s on 4 vCPUs (AMD EPYC).", "search for a reaction's path, with the learned potential OrbMol-v2, 2 runs (8 atoms): 108 to 186 s each on 16 vCPUs (AMD EPYC).", "ωB97X-D3(BJ) saddle search and vibrations, and single points in four functionals, in PySCF (8 atoms): 1,205 s on 8 vCPUs (AMD EPYC).", "ωB97X-D3(BJ) relaxation of a complex, its vibrations, and single points in four functionals, in PySCF (8 atoms): 253 s on 8 vCPUs (AMD EPYC).", "CCSD(T) in a triple-zeta basis, and MP2 in that and a quadruple-zeta one, in PySCF, 2 runs (8 atoms): 476 to 539 s each on 8 vCPUs (AMD EPYC).", "CCSD(T) in a triple-zeta basis, and MP2 in that and a quadruple-zeta one, in PySCF, 2 runs (3 to 5 atoms): 7 to 143 s each on 4 vCPUs (AMD EPYC)."]}